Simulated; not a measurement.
{"formula": "Sc4Al3Si", "space_group": "Pmm2", "property": "orbital make-up of the electronic states", "method": {"name": "r²SCAN, with Löwdin's projections of the states", "program": "our DFT code", "known_error": "In our tests on 61 crystals, our DFT code and VASP agreed within 0.05 eV on a centre and 1 point on a share nine times in ten, but another choice of orbitals often changes a share by 10 to 60% of itself, and typically moves a centre by 0.1 eV, or by 0.3 for an early metal's d and 0.7 for a metal's p."}, "notes": ["Our DFT code projects the states on free atoms' orbitals, made orthogonal by Löwdin's method, and our own script averages over energy, so counts and shares are approximate.", "A shell's centre is the mean energy of the middle 80% of its filled states, over all its element's atoms, and its marks are the means around their 10% and 90% points. Its count includes its share of the bonds, so a formally empty shell has one too.", "Energies are from the Fermi level, and states are counted down to −17 eV. A shell may have gaps between its marks, so its centre is a mean and needn't be a level. Weight in a distant band can pull a mark far out, and the centre too.", "Densities of states are of both spins, and are converged to about 5%, except beside narrow peaks and in dips. Those at the Fermi level are averaged over about 0.1 eV, so beside a steep edge they take in its tail.", "The rest of the states lies in shells that aren't named, such as most elements' outer s, or in no orbital, as between the atoms. Most metals' empty p shells aren't projected on, so their neighbours' counts and shares take in part of that weight.", "The d shell of Sc is wide enough to take in part of the neighbours' states, so its weight in the filled states and at the Fermi level can be too high."], "structure": {"cell": {"a": 3.869, "b": 4.087, "c": 10.331}, "sites": [["Sc", "1a", 0, 0, 0], ["Sc", "1b", 0, 0.5, 0.4961], ["Sc", "1c", 0.5, 0, 0.2704], ["Sc", "1d", 0.5, 0.5, 0.7823], ["Al", "1a", 0, 0, 0.7198], ["Al", "1b", 0, 0.5, 0.2117], ["Al", "1c", 0.5, 0, 0.5563], ["Si", "1d", 0.5, 0.5, 0.0573]], "relaxed_in": "r²SCAN", "starting_structure": "a guess, made by putting other elements into a known structure and scaling its cell"}, "values": {"filled_shells": {"Sc 3d": {"electrons_per_atom": 1.8, "centre_eV": -1.3, "lower_mark_eV": -4.3, "upper_mark_eV": -0.2}, "Al 3p": {"electrons_per_atom": 2.6, "centre_eV": -2.17, "lower_mark_eV": -5.8, "upper_mark_eV": -0.5}, "Si 3p": {"electrons_per_atom": 3.3, "centre_eV": -2.72, "lower_mark_eV": -5.2, "upper_mark_eV": -1.1}}, "states_at_the_fermi_level_per_eV_per_atom": 0.78, "mean_states_per_eV_per_atom_in_ranges_from_the_fermi_level": {"−1.5 to 0 eV": 0.75, "−0.3 to 0 eV": 0.85, "0 to 0.3 eV": 0.7, "0 to 1.5 eV": 0.62}, "shares_at_the_fermi_level_percent": {"Sc 3d": 72, "Al 3p": 19, "Si 3p": 2, "the rest": 7}, "states_at_the_fermi_level_per_eV_per_atom_of_its_element": {"Sc 3d": 1.13, "Al 3p": 0.39, "Si 3p": 0.15}}, "ground_state": {"method": "r²SCAN", "program": "our DFT code", "energy_above_hull_meV_per_atom": 96, "magnetic_order": "none"}, "notes_on_the_results": {"notes": ["Within 1.5 eV of the Fermi level the density of states, per eV and atom and averaged over about 0.1 eV, is highest (0.88) at −0.20 eV. It stays above half of that from −2.08 to +1.33 eV, which reaches beyond those 1.5 eV. Within 1.5 eV of the Fermi level it is lowest (0.41) at +1.35 eV."]}, "run_times": {"this_property": ["Our DFT code, r²SCAN single point with density of states (8 atoms, 324 k-points, 1,904-point k-mesh for the density of states): 27 s on 16 vCPUs (AMD EPYC)."]}}